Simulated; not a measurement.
{"series": "Adsorption of CHx on bare monoclinic ZrO₂(-111)", "what_changes": "the number of H", "about": "These values are gathered from the members' own records, and the series may have further members that aren't given here. A pair of members is compared in the methods that have both. The methods disagree on it if two put it in opposite orders, each by more than any stated margin, and it's otherwise too close to tell if one is within that margin. Signs are counted likewise. A percentage is null where the mean size is within the margin. Agreement between methods doesn't show that they're right.", "quantities": [{"quantity": "adsorption energy, in eV", "methods_and_checks": ["Plane-wave PAW DFT, with one adsorbate in a periodic slab's cell. A learned potential proposed the poses, r²SCAN+rVV10 relaxed the best, and the other functionals took its lowest structure, which they relaxed again on metals and left as it was elsewhere, so another form may be lower in them. Each value is for the lowest structure found in which the adsorbate stays whole, counted from the clean slab and the free adsorbate, and is negative for binding. A member that reacted in every start, or in effect in its lowest structure, is missing. Reactions weren't searched for and no barrier was calculated, so a member with no remark on a lower product may be only metastable too. Members can also differ in their cell, as each one's coverage shows, and unlike surfaces in their slab's thickness and in how fully they're ended."], "members": [{"member": "CH2", "note": "0.8 per nm²; C bonded to the surface's Zr at 2.23 Å; its class is unchecked against measurements", "r²SCAN+rVV10": -2.96, "rev-vdW-DF2": -3.17, "RPBE-D3": -2.92, "HSE06-D3": -3.23, "ωB97M-V": -3.24}, {"member": "CH3", "note": "0.8 per nm²; C bonded to the surface's Zr at 2.79 Å; its class is unchecked against measurements", "r²SCAN+rVV10": -0.48, "rev-vdW-DF2": -0.45, "RPBE-D3": -0.42, "HSE06-D3": -0.48, "ωB97M-V": -0.48}, {"member": "CH4", "note": "0.8 per nm²; H partly bonded to the surface's Zr at 2.64 Å", "r²SCAN+rVV10": -0.29, "rev-vdW-DF2": -0.22, "RPBE-D3": -0.22, "HSE06-D3": -0.31, "ωB97M-V": -0.3}], "agreement": {"margin": 0.05, "all methods": {"on_each_member's_sign": {"agree": 3, "disagree": 0}, "on_each_pair's_order": {"agree": 3, "disagree": 0}}, "rev-vdW-DF2 against r²SCAN+rVV10": {"on_each_member's_sign": {"agree": 3, "disagree": 0}, "on_each_pair's_order": {"agree": 3, "disagree": 0}, "mean_difference": -0.0367, "mean_absolute_difference_as_percent_of_the_mean_size": 8.3, "mean_absolute_difference_in_changes_between_members_as_percent_of_their_mean_size": 10.5}, "RPBE-D3 against r²SCAN+rVV10": {"on_each_member's_sign": {"agree": 3, "disagree": 0}, "on_each_pair's_order": {"agree": 3, "disagree": 0}, "mean_difference": 0.0567, "mean_absolute_difference_as_percent_of_the_mean_size": 4.6, "mean_absolute_difference_in_changes_between_members_as_percent_of_their_mean_size": 1.1}, "HSE06-D3 against r²SCAN+rVV10": {"on_each_member's_sign": {"agree": 3, "disagree": 0}, "on_each_pair's_order": {"agree": 3, "disagree": 0}, "mean_difference": -0.0967, "mean_absolute_difference_as_percent_of_the_mean_size": 7.8, "mean_absolute_difference_in_changes_between_members_as_percent_of_their_mean_size": 10.1}, "ωB97M-V against r²SCAN+rVV10": {"on_each_member's_sign": {"agree": 3, "disagree": 0}, "on_each_pair's_order": {"agree": 3, "disagree": 0}, "mean_difference": -0.0967, "mean_absolute_difference_as_percent_of_the_mean_size": 7.8, "mean_absolute_difference_in_changes_between_members_as_percent_of_their_mean_size": 10.5}}}]}